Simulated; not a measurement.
{"series": "Adsorption of Pt(MeCp)Me3 on rutile SnO₂(110)", "what_changes": "how the surface is ended", "about": "These values are gathered from the members' own records, and the series may have further members that aren't given here. A pair of members is compared in the methods that have both. The methods disagree on it if two put it in opposite orders, each by more than any stated margin, and it's otherwise too close to tell if one is within that margin. Signs are counted likewise. A percentage is null where the mean size is within the margin. Agreement between methods doesn't show that they're right.", "quantities": [{"quantity": "adsorption energy, in eV", "methods_and_checks": ["Plane-wave PAW DFT, with one adsorbate in a periodic slab's cell. A learned potential proposed the poses, r²SCAN+rVV10 relaxed the best, and the other functionals took its lowest structure, which they relaxed again on metals and left as it was elsewhere, so another form may be lower in them. Each value is for the lowest structure found in which the adsorbate stays whole, counted from the clean slab and the free adsorbate, and is negative for binding. A member that reacted in every start, or in effect in its lowest structure, is missing. Reactions weren't searched for and no barrier was calculated, so a member with no remark on a lower product may be only metastable too. Members can also differ in their cell, as each one's coverage shows, and unlike surfaces in their slab's thickness and in how fully they're ended."], "members": [{"member": "fluorinated rutile SnO₂(110), with 4.7 terminal F and 4.7 bridging F per nm²", "note": "0.8 per nm²; no bond to the surface; on a denser k-mesh than usual; this state may have a partly filled band, so its energy may depend more than usual on the coverage; its class is unchecked against measurements; its own record has a doubt", "r²SCAN+rVV10": -1.23, "rev-vdW-DF2": -1.4, "RPBE-D3": -1.37}, {"member": "hydroxylated rutile SnO₂(110), with 4.7 terminal OH and 4.7 bridging OH per nm²", "note": "0.8 per nm²; no bond to the surface; its class is unchecked against measurements; its own record has a doubt", "r²SCAN+rVV10": -0.7, "rev-vdW-DF2": -0.56, "RPBE-D3": -0.64, "HSE06-D3": -0.75}], "agreement": {"margin": 0.05, "all methods": {"on_each_member's_sign": {"agree": 2, "disagree": 0}, "on_each_pair's_order": {"agree": 1, "disagree": 0}}, "rev-vdW-DF2 against r²SCAN+rVV10": {"on_each_member's_sign": {"agree": 2, "disagree": 0}, "on_each_pair's_order": {"agree": 1, "disagree": 0}, "mean_difference": -0.015, "mean_absolute_difference_as_percent_of_the_mean_size": 16.1, "mean_absolute_difference_in_changes_between_members_as_percent_of_their_mean_size": 58.5}, "RPBE-D3 against r²SCAN+rVV10": {"on_each_member's_sign": {"agree": 2, "disagree": 0}, "on_each_pair's_order": {"agree": 1, "disagree": 0}, "mean_difference": -0.04, "mean_absolute_difference_as_percent_of_the_mean_size": 10.4, "mean_absolute_difference_in_changes_between_members_as_percent_of_their_mean_size": 37.7}}}]}